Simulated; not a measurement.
{"series": "Adsorption of F on hydroxylated Al₂O₃", "what_changes": "its form and face", "about": "These values are gathered from the members' own records, and the series may have further members that aren't given here. A pair of members is compared in the methods that have both. The methods disagree on it if two put it in opposite orders, each by more than any stated margin, and it's otherwise too close to tell if one is within that margin. Signs are counted likewise. A percentage is null where the mean size is within the margin. Agreement between methods doesn't show that they're right.", "quantities": [{"quantity": "adsorption energy, in eV", "methods_and_checks": ["Plane-wave PAW DFT, with one adsorbate in a periodic slab's cell. A learned potential proposed the poses, r²SCAN+rVV10 relaxed the best, and the other functionals took its lowest structure, which they relaxed again on metals and left as it was elsewhere, so another form may be lower in them. Each value is for the lowest structure found in which the adsorbate stays whole, counted from the clean slab and the free adsorbate, and is negative for binding. A member that reacted in every start, or in effect in its lowest structure, is missing. Reactions weren't searched for and no barrier was calculated, so a member with no remark on a lower product may be only metastable too. Members can also differ in their cell, as each one's coverage shows, and unlike surfaces in their slab's thickness and in how fully they're ended."], "members": [{"member": "hydroxylated α-Al₂O₃(0001), with 15.3 bridging OH per nm²", "note": "0.7 per nm²; F partly bonded to the surface's O at 2.05 Å, hydrogen-bonded; the search also met a lower product of a reaction, at -1.84 eV in r²SCAN+rVV10; its class is unchecked against measurements", "r²SCAN+rVV10": -1.38, "rev-vdW-DF2": -1.71, "RPBE-D3": -1.48, "HSE06-D3": -1.02, "ωB97M-V": -0.89}, {"member": "hydroxylated α-Al₂O₃(1-102), with 4.1 terminal OH and 4.1 bridging OH per nm²", "note": "0.8 per nm²; F bonded to the surface's Al at 1.73 Å, hydrogen-bonded, with 1 Al–O and 1 O–H bonds of the slab opened; counted from a metastable form of the clean slab; its class is unchecked against measurements", "r²SCAN+rVV10": -3.34, "rev-vdW-DF2": -3.42, "RPBE-D3": -3.12, "HSE06-D3": -2.96, "ωB97M-V": -2.91}, {"member": "amorphous Al₂O₃ with 7.2 OH per nm²", "note": "0.9 per nm²; F bonded to the surface's Al at 1.67 Å, with 1 Al–O and 1 O–H bonds of the slab opened; counted from a metastable form of the clean slab; its class is unchecked against measurements", "r²SCAN+rVV10": -2.59, "rev-vdW-DF2": -2.76, "RPBE-D3": -2.52, "HSE06-D3": -2.22, "ωB97M-V": -2.16}], "agreement": {"margin": 0.05, "all methods": {"on_each_member's_sign": {"agree": 3, "disagree": 0}, "on_each_pair's_order": {"agree": 3, "disagree": 0}}, "rev-vdW-DF2 against r²SCAN+rVV10": {"on_each_member's_sign": {"agree": 3, "disagree": 0}, "on_each_pair's_order": {"agree": 3, "disagree": 0}, "mean_difference": -0.193, "mean_absolute_difference_as_percent_of_the_mean_size": 7.9, "mean_absolute_difference_in_changes_between_members_as_percent_of_their_mean_size": 12.8}, "RPBE-D3 against r²SCAN+rVV10": {"on_each_member's_sign": {"agree": 3, "disagree": 0}, "on_each_pair's_order": {"agree": 3, "disagree": 0}, "mean_difference": 0.0633, "mean_absolute_difference_as_percent_of_the_mean_size": 5.3, "mean_absolute_difference_in_changes_between_members_as_percent_of_their_mean_size": 16.3}, "HSE06-D3 against r²SCAN+rVV10": {"on_each_member's_sign": {"agree": 3, "disagree": 0}, "on_each_pair's_order": {"agree": 3, "disagree": 0}, "mean_difference": 0.37, "mean_absolute_difference_as_percent_of_the_mean_size": 15.2, "mean_absolute_difference_in_changes_between_members_as_percent_of_their_mean_size": 1.0}, "ωB97M-V against r²SCAN+rVV10": {"on_each_member's_sign": {"agree": 3, "disagree": 0}, "on_each_pair's_order": {"agree": 3, "disagree": 0}, "mean_difference": 0.45, "mean_absolute_difference_as_percent_of_the_mean_size": 18.5, "mean_absolute_difference_in_changes_between_members_as_percent_of_their_mean_size": 3.1}}}]}